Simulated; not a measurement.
{"property": "the segregation of a surface solute to a step, and its effect on the step's energy", "crystal": "bcc W", "terrace": "(110)", "step": "the step along [1-11]", "guest": "Sn", "series": ["Solutes at the step along [1-11] on W(110), by the guest", "Sn as a solute at steps, by the surface and its step"], "method": "Plane-wave PAW DFT in VASP 6.6.1, in r²SCAN+rVV10, PBEsol and RPBE, with the datasets Sn_d and W_sv (made for PBE), a cutoff of 400 eV and 0.3 eV of first-order Methfessel–Paxton smearing, from which the energies are extrapolated to none. In rVV10, b is 11.95. PBEsol relaxed the atoms, keeping their symmetry, until no force passed 0.019 eV/Å, with rough real-space projectors and 8 k-points in the whole zone. Each method's energy is a single point on that structure, stretched to the method's own bulk lattice, on 18 k-points in PBEsol and as dense a mesh in the others. The runs have no spin. There is no spin–orbit, zero-point or thermal term. No reconstruction was tried, though some real faces and edges have one. The slab is a (5 4 -1) vicinal face of 69 atoms, about 5 layers thick with its lowest 33 atoms held, whose terraces are 11.6 Å wide. It has one guest in each 8.2 Å along the steps. All sites share that cell and k-mesh, and the single points have a dipole correction.", "definitions": "The guest took the place of one W atom in the top layer: in the terrace's middle, in the step's edge, or in its foot, which is the lower terrace's first bare row. It was also added against the step, where the next row would begin, and in each sort of hollow in the terrace's middle. Those slabs have one more W atom, which is counted at the bulk metal's energy, as if it came from a kink. Deeper sites, kinks and pairs of guests weren't tried, and any of them may lie lower. The binding is the lowest energy in the terrace's middle less the lowest at the step, so a positive one means that the guest gathers at steps. The ratio of occupancies is the Boltzmann factor of that alone, for dilute guests in equilibrium. The change in the step's energy is for moving one guest from the terraces to each 8.2 Å of step. Distances are PBEsol's, with the edge and the terrace's plane taken at the unrelaxed sites, and neighbours' coordinates are along the step, across it towards the lower terrace, and up from the terrace. A change in the work function is from the clean slab's, is converged only to about 0.04 eV, and is left out where a run's density hadn't settled enough for that.", "known_errors": "This method missed our check against 30 observations of whether a guest gathers at steps, which asked it to beat always guessing steps. The sign of r²SCAN+rVV10's binding was right in 27 of the 29 that it was run on, and PBEsol's and RPBE's in 28 of 30, exactly as many as by that guess. Every wrong sign was that of a binding within about 0.06 eV of zero, and r²SCAN+rVV10's for Fe in Pt compared unlike magnetic states. The test is weak: only two of the observed guests stay on terraces, several were seen as rows and not as single atoms, and it doesn't test the binding's size. Those counts are for our usual k-mesh. On a denser one, r²SCAN+rVV10's binding of S on Cu(100) goes from just under zero to 0.02 eV, which makes that sign wrong too. The cell's size is the largest numerical error that we found. In PBEsol tests of guests on Cu, Mo and Ru, terraces about 1.5 times as wide moved the binding by 0.01 to 0.12 eV, which is 5 to 40% of those over 0.1 eV. From five to seven layers, that of Cu in Mo ranged from 0.30 to 0.35 eV. From five to eight, that of In in Cu fell from 0.13 to 0.09 eV, though on a denser k-mesh only from 0.11 to 0.10. Denser meshes moved four guests' bindings by at most 0.02 eV (17%), but that of S on a thinner slab of Cu(100) from 0.03 to 0.06 eV. For 40 guests on Cu and Ag that we chose for their sensitivity to the mesh, one 1.4 times as dense each way as our usual one moved the bindings by a median of 0.03 eV and by at most 0.05 eV, and those over 0.1 eV by 4 to 30%. On Al, a mesh 1.7 times as dense each way as our usual one moved them by up to 0.05 eV, which took that of Ag from 0.25 to 0.20 eV (20%). Relaxing in each method moved those of In and O on Cu, which have no spin, by under 0.01 eV (5%). In r²SCAN+rVV10 it lowered that of Mo in Cu, whose moment differs between methods, by 0.03 eV (19%). Randomly moved starts found no lower site in four cases.", "binding_to_the_step_eV": {"r²SCAN+rVV10": 0.5, "PBEsol": 0.43, "RPBE": 0.46}, "agreement": "The methods agree on its sign, and their range is 15% of their mean.", "energies_relative_to_that_in_the_terrace_eV": {"in the edge": {"r²SCAN+rVV10": -0.5, "PBEsol": -0.42, "RPBE": -0.43}, "in the foot": {"r²SCAN+rVV10": 1.56, "PBEsol": 1.46, "RPBE": 1.39}, "added against the step": {"r²SCAN+rVV10": -0.46, "PBEsol": -0.43, "RPBE": -0.46}, "added on the terrace": {"r²SCAN+rVV10": 0.3, "PBEsol": 0.34, "RPBE": 0.16}}, "lowest_at_the_step": {"r²SCAN+rVV10": "in the edge, or added against the step, within 0.05 eV", "PBEsol": "added against the step, or in the edge, within 0.05 eV", "RPBE": "added against the step, or in the edge, within 0.05 eV"}, "check_of_the_k_mesh": "On the relaxations' mesh, which is about 1.5 times as coarse each way, PBEsol's binding changes by +45 meV (10%), and its energies relative to the terrace by up to 45 meV. The values' own mesh usually errs by much less.", "log10_of_the_ratio_of_the_best_step_site's_occupancy_to_the_best_terrace_site's": {"25 °C": {"r²SCAN+rVV10": 8.4, "PBEsol": 7.3, "RPBE": 7.8}, "200 °C": {"r²SCAN+rVV10": 5.3, "PBEsol": 4.6, "RPBE": 4.9}, "400 °C": {"r²SCAN+rVV10": 3.7, "PBEsol": 3.2, "RPBE": 3.4}}, "change_in_the_step's_energy_at_this_coverage_meV_per_ang": {"r²SCAN+rVV10": -60, "PBEsol": -52, "RPBE": -55}, "clean_step_energy_from_thicker_slabs_meV_per_ang": {"r²SCAN+rVV10": 220, "PBEsol": 209, "RPBE": 180}, "sites": [{"site": 1, "place": "in the terrace", "nearest_atoms": "6 W of the terrace at 2.84 to 3.21 Å and 2 W beneath the surface at 3.20 to 3.21 Å", "above_the_terrace's_plane_ang": 0.55, "energy_relative_to_that_in_the_terrace_eV": {"r²SCAN+rVV10": 0.0, "PBEsol": 0.0, "RPBE": 0.0}, "change_in_the_work_function_eV": {"PBEsol": -0.08}, "neighbours_from_the_guest_ang": ["W -0.92 -2.61 -0.65", "W -2.77 -0.01 -0.63", "W 1.01 2.57 -0.66", "W 2.78 0.04 -0.63", "W -1.76 2.51 -0.64", "W -0.88 1.28 -2.80", "W 0.93 -1.28 -2.79", "W 1.85 -2.55 -0.62", "W -1.79 -1.28 -2.78", "W 1.83 1.28 -2.79"]}, {"site": 2, "place": "in the edge", "nearest_atoms": "2 W of the edge at 2.78 to 2.86 Å, 2 W of the foot at 2.97 to 3.16 Å, 1 W beneath the surface at 2.99 Å and 2 W of the terrace at 3.00 to 3.21 Å", "beyond_the_edge_ang": 0.12, "above_the_edge_ang": 0.27, "energy_relative_to_that_in_the_terrace_eV": {"r²SCAN+rVV10": -0.5, "PBEsol": -0.42, "RPBE": -0.43}, "change_in_the_work_function_eV": {"PBEsol": -0.02}, "neighbours_from_the_guest_ang": ["W 2.74 -0.25 -0.44", "W -2.81 -0.29 -0.45", "W -1.12 1.21 -2.47", "W 0.75 -1.42 -2.52", "W -1.07 -2.78 -0.38", "W 1.63 1.17 -2.44", "W 1.68 -2.71 -0.36", "W -1.97 -1.42 -2.52"]}, {"site": 3, "place": "in the foot", "nearest_atoms": "2 W of the terrace at 2.70 to 2.82 Å, 2 W of the edge at 2.73 to 2.80 Å and 2 W of the foot at 2.88 to 3.10 Å", "beyond_the_edge_ang": 1.9, "above_the_edge_ang": -1.14, "energy_relative_to_that_in_the_terrace_eV": {"r²SCAN+rVV10": 1.56, "PBEsol": 1.46, "RPBE": 1.39}, "change_in_the_work_function_eV": {"PBEsol": 0.02}, "neighbours_from_the_guest_ang": ["W 1.19 2.10 -1.21", "W 1.27 -2.17 1.06", "W -1.59 -2.08 0.99", "W -1.62 1.99 -1.17", "W -2.62 -0.59 -1.04", "W 2.87 -0.59 -1.02", "W -0.71 0.67 -3.28", "W -0.69 -3.17 -1.11"]}, {"site": 4, "place": "added against the step", "nearest_atoms": "2 W of the terrace at 2.82 to 3.20 Å, 2 W of the foot at 2.83 to 3.12 Å and 2 W of the edge at 2.85 to 3.24 Å", "beyond_the_edge_ang": 2.57, "above_the_edge_ang": 0.05, "energy_relative_to_that_in_the_terrace_eV": {"r²SCAN+rVV10": -0.46, "PBEsol": -0.43, "RPBE": -0.46}, "change_in_the_work_function_eV": {"PBEsol": 0.03}, "neighbours_from_the_guest_ang": ["W -0.91 1.33 -2.32", "W 0.96 -1.30 -2.33", "W -0.87 -2.71 -0.19", "W -1.82 -1.24 -2.21", "W 1.83 1.29 -2.30", "W 1.89 -2.63 -0.20"]}, {"site": 5, "place": "added on the terrace", "nearest_atoms": "4 W of the terrace at 2.74 to 3.11 Å", "above_the_terrace's_plane_ang": 2.13, "energy_relative_to_that_in_the_terrace_eV": {"r²SCAN+rVV10": 0.3, "PBEsol": 0.34, "RPBE": 0.16}, "neighbours_from_the_guest_ang": ["W -0.97 1.31 -2.20", "W 0.95 -1.37 -2.20", "W 1.79 1.25 -2.15", "W -1.81 -1.31 -2.16"]}], "clean_slab_in_PBEsol": {"work_function_eV": 4.7, "atom_of_the_terrace": {"neighbours_within_3.3_ang": 10, "filled_d_states'_centre_relative_to_the_Fermi_level_eV": -2.42}, "atom_of_the_foot": {"neighbours_within_3.3_ang": 12, "filled_d_states'_centre_relative_to_the_Fermi_level_eV": -2.63}, "atom_of_the_edge": {"neighbours_within_3.3_ang": 8, "filled_d_states'_centre_relative_to_the_Fermi_level_eV": -2.23}}, "bulk_lattices_ang": {"r²SCAN+rVV10": {"a": 3.168}, "PBEsol": {"a": 3.156}, "RPBE": {"a": 3.198}}, "doubts": ["Some of these results are doubtful; see the notes after them."], "notes_on_the_results": {"doubts": ["The guest that began in the foot moved by 1.2 Å, and so has largely left that site."]}, "run_times": ["r²SCAN+rVV10 fit of a bulk lattice, in VASP (1 atoms): 93 s on 16 vCPUs (AMD EPYC).", "PBEsol fit of a bulk lattice, in VASP (1 atoms): 35 s on 16 vCPUs (AMD EPYC).", "RPBE fit of a bulk lattice, in VASP (1 atoms): 32 s on 16 vCPUs (AMD EPYC).", "PBEsol relaxation of a slab, in VASP (23 atoms): 814 s on 16 vCPUs (AMD EPYC).", "PBEsol relaxation of a slab, in VASP, 5 runs (69 to 70 atoms): 952 to 4,714 s each on 32 vCPUs (AMD EPYC, Intel Xeon).", "PBEsol single point of a slab, in VASP, 7 runs (69 to 70 atoms): 871 to 1,494 s each on 32 vCPUs (AMD EPYC, Intel Xeon).", "r²SCAN+rVV10 single point of a slab, in VASP, 5 runs (69 to 70 atoms): 1,272 to 2,050 s each on 32 vCPUs (AMD EPYC, Intel Xeon).", "RPBE single point of a slab, in VASP, 5 runs (69 to 70 atoms): 984 to 1,293 s each on 32 vCPUs (AMD EPYC)."]}